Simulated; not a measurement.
{"formula": "Mg3In4", "space_group": "Cmmm", "property": "plasma frequency and Fermi velocity", "method": {"name": "r²SCAN", "program": "The DFT code and BoltzTraP2 26.3.1", "known_error": "In our tests on 28 metals, its plasma frequencies missed the measured ones by 13% in the median and were mostly too high, most of all in the magnets Fe and FeSn, at 1.7 and 2.6 times the measured."}, "notes": ["BoltzTraP2 interpolated the bands from 1455 irreducible k-points. The sums over the Fermi surface are at 300 K, without spin–orbit coupling. The plasma frequency is Drude's, unscreened. All electrons are taken to have one mean free path λ, which isn't calculated. Correlations that make electrons heavier are left out."], "values": {"plasma_frequency_eV": 7.65, "rms_fermi_velocity_1e5_m_per_s": 11.9, "resistivity_times_mean_free_path_1e-16_ohm_m2": 10.8, "lowest_plasma_frequency_eV": 6.56, "highest_plasma_frequency_eV": 8.32, "resistivity_times_mean_free_path_along_best_axis_1e-16_ohm_m2": 9.52, "resistivity_times_mean_free_path_along_worst_axis_1e-16_ohm_m2": 13.5}, "structure": {"cell": {"a": 3.284, "b": 30.878, "c": 3.211}, "sites": [["Mg", "2a", 0, 0, 0], ["Mg", "4i", 0, 0.1394, 0], ["In", "4j", 0, 0.292, 0.5], ["In", "4j", 0, 0.4302, 0.5]], "relaxed_in": "r²SCAN", "starting_structure": "a guess, made by putting other elements into another crystal's structure, and relaxing or resizing it with learned potentials"}, "ground_state": {"method": "r²SCAN", "program": "dft", "energy_above_hull_meV_per_atom": 0, "magnetic_order": "none"}, "notes_on_the_results": {"notes": ["The plasma frequency is 8.32 eV along a, 7.95 along c and 6.56 along b, with a root mean square of 7.65. On their own k-mesh, these sums have 0.37 states per eV and atom at the Fermi level.", "The resistivity times λ is 9.52 × 10⁻¹⁶ Ω m² along a, 10.1 along c and 13.5 along b, with a harmonic mean of 10.8."]}, "run_times": {"this_property": ["r²SCAN single point with band energies (7 atoms, 280 k-points, bands at 96 k-points): 16 s on 4 vCPUs (AMD EPYC).", "r²SCAN single point with band energies, 6 runs (7 atoms, 280 k-points): from 10 s (bands at 242 k-points) to 26 s (bands at 1,455 k-points) on 16 vCPUs (AMD EPYC), summing to 89 s.", "BoltzTraP2, band interpolation and Boltzmann transport, 4 runs (7 atoms, 6 bands): from 12 s (242 irreducible k-points) to 22 s (1,455 irreducible k-points) on 4 vCPUs (Intel Xeon), summing to 61 s.", "Together these used 29 vCPU-minutes."]}}